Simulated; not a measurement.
{"material": "Pm-3m ScPd₃(110) on F-43m InSb(110)", "family": "metals on semiconductors and insulators", "design": {"substrate": "InSb", "film": "ScPd3", "fit": 1}, "method": "One abrupt interface between two stoichiometric slabs in vacuum, at 0 K, with the film strained to the substrate. Indices are on the axes of each space group's standard setting. Each crystal was relaxed beforehand in r²SCAN+rVV10 in VASP. The learned potential PET-MAD ranked its faces and endings, and with D3 chose the arrangement, and but for magnetic metals and some other magnets set the film's thinning and inner displacements and each slab's far face, which DFT holds as they are. r²SCAN+rVV10 in our DFT code (PAW, 480 eV, dipole correction) relaxed up to 6 Å on each side of the interface, and the same atoms of each slab alone, for up to three pairs of endings. The values are those of the pair with the highest work of separation less the cost of its two cuts, which is the potential's less what the bare slabs gain in DFT. That pair's bare film is then compared, by its shape, with a table, made once beforehand, of the substrates that this library's calculations relaxed for the same cut of its face. Here the most like of them lies clearly above the lowest in a cell that tiles this one, of those with no more paired anions. So the film is also started from that lowest slab, strained to fit, and relaxed and run in the same way as the search's. It ends 0.21 J/m² lower, so the work of separation, the film's bare levels and the dipole are that film's. Band edges are those of the unstrained bulk crystals in HSE06, plus any spin–orbit shift, lined up by the atoms' potentials in each slab's middle, and followed to the interface along any field there. The spin–orbit shifts of InSb are HSE06's own, on that build. They're how far the whole zone's edges move, against the mean potential, when the coupling is turned on.", "check_against_measurements": {"summary": "The barriers were compared with published measurements on 249 pairs, whatever face was measured and with a pair's two barriers related by its measured gap, and were 0.45 eV off for electrons and 0.53 for holes (root mean square), with the largest misses on wide gaps. Their differences between two substrates under one metal beat predicting none, though for electrons only narrowly without the gaps of over 5 eV, but those between two metals on one substrate didn't: they were 0.44 eV off against 0.38, though 70% of those measured at 0.2 eV or more had the right sign. The works were compared with those of 62 pairs, mostly from liquid drops on ceramics or glass and then raised by 28% (the median by which the solid metals' calculated surface energies exceed their liquids' measured surface tensions), and were 0.76 J/m² too high on average, most of all on nitrides, SiC and diamond, and their differences were worse than predicting none (1.04 against 0.54 J/m²). The dipole is unchecked. Where two metals' barriers were calculated to differ by 0.65 eV or more, the measured difference was typically a third of that, so a ranking of metals is the calculation's, and may not hold in real contacts. The 25 electron barriers that were calculated at 0.6 eV or less, with 1.5 eV or more for holes, were 0.5 eV too low on average. About a fifth of the library was added after this comparison: most of its magnets, ordered alloys and semimetals, every crystal of over 24 atoms, and those with Pr, Nd or a noble gas. Eleven electron barriers with those metals, seven of them Cr's, were then 0.77 eV off, or 0.43 without Cr on BN, which was 2.2 eV too low. Three more were stopped unfinished.", "properties": {"electron barrier": {"bar": "missed, with an error in a change of substrate of 0.63 eV, against a bar of 0.40 and 1.31 for predicting no change", "least_change_taken_as_resolved": "0.65 eV"}, "hole barrier": {"bar": "missed, with an error in a change of substrate of 0.80 eV, against a bar of 0.40 and 1.71 for predicting no change", "least_change_taken_as_resolved": "0.8 eV"}}, "failed": {"a barrier's change between two metals on one substrate": "an error of 0.44 eV, against a bar of 0.40 and 0.38 for predicting no change", "work of separation": "an error in a change of 1.04 J/m², against a bar of 0.45 and 0.54 for predicting no change"}}, "known_limit": "Against measurements of liquid metals on crystals with a gap, this method's works of separation did worse than predicting no change. They are those of ideal, clean faces, and can be many times the measured ones, above all on diamond, SiC and nitrides. Our DFT code often warns that a k-mesh, which is shifted off Γ, lacks the crystal's symmetry. For 107 bulk crystals with that warning, the HSE06 gaps were within 0.1 eV of VASP's. Its effect on the slabs is untested.", "warnings": ["Nothing tests how far the two crystals would react in time, or whether this interface could be grown. Other faces, endings or oxygen contents can give very different values."], "caution": "Some of these results are doubtful; see the notes after them.", "substrate": {"formula": "InSb", "space_group": "F-43m", "lattice_lengths_A": [6.528, 6.528, 6.528], "face": "(110)", "cells_in_the_ending": 1, "outer_planes_before_relaxing": "InSb, InSb at 2.3 Å", "on_the_relaxed_bare_face": "each element's outermost atom lies at a depth of 0.0 Å for Sb and 0.8 Å for In", "hse06_gap_eV": 0.06, "r2scan_rvv10_gap_without_spin_orbit_coupling_eV": 0.09, "spin_orbit_coupling_included": true, "bare_ionisation_energy_eV": 4.56, "bare_electron_affinity_eV": 4.5}, "film": {"formula": "ScPd3", "space_group": "Pm-3m", "lattice_lengths_A": [3.966, 3.966, 3.966], "face": "(110)", "cells_in_the_ending": 1, "outer_planes_before_relaxing": "Pd, ScPd at 1.4 Å, Pd₂ at 2.8 Å (the cut goes through a plane of Pd₂, and leaves it partly filled, with Pd)", "on_the_relaxed_bare_face": "each element's outermost atom lies at a depth of 0.0 Å for Pd and 1.4 Å for Sc", "note": "The lattice lengths are the unstrained crystal's, and the bare levels the strained film's.", "bare_work_function_eV": 4.31}, "fit": "4 cells of ScPd₃(110) on 3 of InSb(110), with [001] along [1-1-2], in 90.4 Å² and 140 atoms; the film is strained by +0.8% and +0.8% in the plane and −0.4% along its normal", "values": {"electron_barrier_eV": -0.06, "hole_barrier_eV": 0.13, "work_of_separation_J_per_m2": 2.37, "shortest_distance_across_A": 2.63, "interface_dipole_eV": -0.13}, "standard_errors": {"electron_barrier_eV": 0.2, "hole_barrier_eV": 0.2, "work_of_separation_J_per_m2": 0.04, "interface_dipole_eV": 0.22}, "definitions": {"electron_barrier_eV": "The substrate's conduction edge less the Fermi level.", "hole_barrier_eV": "The Fermi level less the substrate's valence edge.", "work_of_separation_J_per_m2": "The energy to part the interface into two relaxed slabs, with the film still strained.", "shortest_distance_across_A": "The shortest distance between an atom of the substrate and one of the film.", "interface_dipole_eV": "How far joining raises the film's levels against the substrate's, from where a common vacuum level puts them.", "standard_errors": "Rough allowances for tied endings or joined cells, a field in a slab, charge in r²SCAN's bands or a semimetal's gap on the k-mesh. They aren't statistical, and leave out the method's own error."}, "search": ["the learned potential PET-MAD, with D3's dispersion, relaxed 32 placings of 3 pairs of endings, and has a work of separation of 2.53 J/m² for this one, against its own bare slabs", "InSb ends, before relaxing and in one cell of its face, in InSb, InSb at 2.3 Å", "ScPd₃ ends, before relaxing and in one cell of its face, in Pd, ScPd at 1.4 Å, Pd₂ at 2.8 Å (the cut goes through a plane of Pd₂, and leaves it partly filled, with Pd)"], "other_endings": ["with ScPd₃ ending in Pd₂, ScPd at 1.4 Å, Pd₂ at 2.8 Å, the search's own cells rank 0.10 J/m² behind in the same DFT, and that pair was taken no further", "with ScPd₃ ending in ScPd, Pd₂ at 1.4 Å, ScPd at 2.8 Å, the search's own cells rank 0.67 J/m² behind in the same DFT, and that pair was taken no further", "another pair of endings ties with the first, in this ranking or in the potential's alone, so its values could have come first"], "bonding": "shortest distance across 2.63 Å (Pd–Sb, the film's atom first); contacts within 1.17 times their covalent radii and 0.7 Å of both atoms' shortest: Pd–Sb 15.5 per nm² at 2.63–2.99 Å, Pd–In 16.6 per nm² at 2.67–2.96 Å, Sc–In 4.4 per nm² at 3.05–3.14 Å, Sc–Sb 5.5 per nm² at 3.07–3.20 Å", "structure": {"cell_A": [[4.616, 6.528, 0.0], [-9.231, 6.528, 0.0], [0.0, 0.0, 50.4]], "symbols": "In Sb In Sb In Sb In Sb In Sb In Sb In Sb In Sb In Sb In Sb In Sb In Sb In Sb In Sb In Sb In Sb In Sb In Sb In Sb In Sb In Sb In Sb In Sb In Sb In Sb In Sb In Sb In Sb In Sb In Sb Pd Sc Pd Pd Pd Sc Pd Pd Pd Sc Pd Pd Pd Sc Pd Pd Pd Sc Pd Pd Pd Sc Pd Pd Pd Sc Pd Pd Pd Sc Pd Pd Pd Sc Pd Pd Pd Sc Pd Pd Pd Sc Pd Pd Pd Sc Pd Pd Pd Sc Pd Pd Pd Sc Pd Pd Pd Sc Pd Pd Pd Sc Pd Pd Pd Sc Pd Pd Pd Sc Pd Pd Pd Sc Pd Pd Pd Sc Pd Pd", "substrate_atoms": 60, "positions_from_the_learned_potential_A": [[-2.31, 10.26, 8.43], [-4.62, 11.63, 7.62], [-4.61, 6.47, 10.12], [-2.3, 8.11, 10.21], [-2.31, 9.79, 12.49], [-4.62, 11.42, 12.49], [-4.62, 6.53, 14.79], [-2.31, 8.16, 14.79], [-2.31, 9.79, 17.1], [-4.62, 11.42, 17.1], [-4.62, 6.53, 19.41], [-2.31, 8.16, 19.41], [-2.31, 9.79, 21.72], [-4.62, 11.42, 21.72], [-4.62, 6.53, 24.03], [-2.31, 8.16, 24.03], [-2.15, 9.99, 26.05], [-4.43, 11.55, 26.54], [-5.77, 4.18, 29.07], [-0.53, 8.0, 27.56], [2.3, 3.73, 8.43], [0.0, 5.1, 7.62], [-4.61, 13.0, 10.12], [-6.92, 8.11, 10.21], [2.31, 3.26, 12.49], [-0.0, 4.9, 12.49], [0.0, 0.0, 14.79], [-6.92, 8.16, 14.79], [-6.92, 9.79, 17.1], [-0.0, 4.9, 17.1], [0.0, 0.0, 19.41], [-6.92, 8.16, 19.41], [2.31, 3.26, 21.72], [-0.0, 4.9, 21.72], [0.0, 0.0, 24.03], [-6.92, 8.16, 24.03], [-6.73, 9.85, 26.36], [-0.1, 4.81, 26.41], [-6.3, 7.04, 27.54], [-3.46, 7.57, 29.03], [-2.31, 3.73, 8.43], [-4.62, 5.1, 7.62], [0.01, 6.47, 10.12], [2.31, 8.11, 10.21], [-2.31, 3.26, 12.49], [-4.62, 4.9, 12.49], [0.0, 6.53, 14.79], [-2.31, 1.63, 14.79], [-2.31, 3.26, 17.1], [-4.62, 4.9, 17.1], [0.0, 6.53, 19.41], [2.31, 8.16, 19.41], [-2.31, 3.26, 21.72], [-4.62, 4.9, 21.72], [0.0, 6.53, 24.03], [-2.31, 1.63, 24.03], [-2.33, 2.98, 26.58], [-4.45, 5.08, 26.37], [1.21, 4.27, 29.05], [-1.11, 1.03, 29.0], [-7.8, 5.71, 42.78], [-0.88, 8.15, 41.54], [-3.17, 9.78, 41.48], [-5.49, 4.07, 40.24], [-7.81, 5.72, 40.14], [-3.2, 9.8, 38.79], [-0.91, 8.18, 38.8], [-7.81, 5.72, 37.41], [-5.51, 4.09, 37.41], [-0.89, 8.16, 36.02], [-3.2, 9.8, 36.02], [-5.51, 4.09, 34.63], [-7.81, 5.72, 34.63], [-3.19, 9.79, 33.27], [-0.9, 8.17, 33.27], [-7.81, 5.71, 31.83], [-5.49, 4.08, 31.85], [-0.87, 8.09, 30.64], [-3.26, 9.8, 30.45], [-3.51, 12.27, 28.99], [-3.18, 2.44, 42.78], [-5.49, 11.42, 41.54], [1.44, 6.52, 41.48], [-0.88, 0.81, 40.24], [-3.2, 2.45, 40.14], [1.42, 6.53, 38.79], [-5.52, 11.44, 38.8], [-3.2, 2.45, 37.41], [-0.89, 0.82, 37.41], [-5.51, 11.43, 36.02], [1.42, 6.53, 36.02], [-0.89, 0.83, 34.63], [-3.2, 2.46, 34.64], [1.43, 6.54, 33.28], [-5.51, 11.43, 33.27], [-3.2, 2.47, 31.88], [-0.88, 0.85, 31.86], [-5.5, 11.44, 30.65], [1.45, 6.55, 30.44], [-3.32, 2.59, 29.09], [-5.49, 8.97, 42.78], [-3.19, 4.89, 41.54], [-5.48, 6.52, 41.48], [-3.18, 7.34, 40.24], [-5.5, 8.98, 40.14], [-5.51, 6.53, 38.79], [-3.21, 4.91, 38.8], [-5.51, 8.98, 37.41], [-3.2, 7.35, 37.41], [-3.2, 4.9, 36.02], [-5.51, 6.53, 36.02], [-3.21, 7.35, 34.63], [-5.51, 8.98, 34.63], [-5.52, 6.53, 33.28], [-3.2, 4.91, 33.25], [-5.53, 8.97, 31.84], [-3.23, 7.34, 31.86], [-3.13, 4.92, 30.57], [-5.55, 6.54, 30.37], [-5.74, 9.26, 28.94], [-0.88, 5.71, 42.78], [-7.8, 8.15, 41.54], [-0.86, 3.25, 41.48], [1.43, 4.07, 40.24], [-0.89, 5.72, 40.14], [-0.89, 3.27, 38.79], [-7.83, 8.18, 38.8], [-0.89, 5.72, 37.41], [1.42, 4.09, 37.41], [-7.81, 8.16, 36.02], [-0.89, 3.27, 36.02], [1.41, 4.08, 34.63], [-0.89, 5.72, 34.62], [-0.89, 3.26, 33.27], [-7.82, 8.16, 33.25], [-0.87, 5.71, 31.82], [1.41, 4.07, 31.86], [-7.77, 8.12, 30.55], [-0.9, 3.29, 30.41], [-0.99, 5.8, 28.92]], "relaxed_positions_A": [[-2.31, 10.26, 8.43], [-4.62, 11.63, 7.62], [-4.61, 6.47, 10.12], [-2.3, 8.11, 10.21], [-2.31, 9.79, 12.49], [-4.62, 11.42, 12.49], [-4.62, 6.53, 14.79], [-2.31, 8.16, 14.79], [-2.31, 9.79, 17.1], [-4.62, 11.42, 17.1], [-4.62, 6.53, 19.41], [-2.31, 8.16, 19.41], [-2.31, 9.79, 21.72], [-4.62, 11.42, 21.72], [-4.62, 6.53, 24.03], [-2.31, 8.16, 24.03], [-2.19, 9.91, 26.13], [-4.42, 11.57, 26.55], [-5.79, 4.18, 29.1], [-0.42, 8.0, 27.53], [2.3, 3.73, 8.43], [0.0, 5.1, 7.62], [-4.61, 13.0, 10.12], [-6.92, 8.11, 10.21], [2.31, 3.26, 12.49], [0.0, 4.9, 12.49], [0.0, 0.0, 14.79], [-6.92, 8.16, 14.79], [-6.92, 9.79, 17.1], [0.0, 4.9, 17.1], [0.0, 0.0, 19.41], [-6.92, 8.16, 19.41], [2.31, 3.26, 21.72], [0.0, 4.9, 21.72], [0.0, 0.0, 24.03], [-6.92, 8.16, 24.03], [-6.73, 9.84, 26.41], [-0.1, 4.81, 26.4], [-6.25, 7.02, 27.59], [-3.46, 7.59, 29.12], [-2.31, 3.73, 8.43], [-4.62, 5.1, 7.62], [0.01, 6.47, 10.12], [2.31, 8.11, 10.21], [-2.31, 3.26, 12.49], [-4.62, 4.9, 12.49], [0.0, 6.53, 14.79], [-2.31, 1.63, 14.79], [-2.31, 3.26, 17.1], [-4.62, 4.9, 17.1], [0.0, 6.53, 19.41], [2.31, 8.16, 19.41], [-2.31, 3.26, 21.72], [-4.62, 4.9, 21.72], [0.0, 6.53, 24.03], [-2.31, 1.63, 24.03], [-2.38, 3.02, 26.56], [-4.51, 5.05, 26.34], [1.18, 4.28, 29.08], [-1.11, 1.02, 29.05], [-7.79, 5.7, 42.83], [-0.87, 8.15, 41.59], [-3.17, 9.77, 41.53], [-5.48, 4.07, 40.28], [-7.81, 5.71, 40.19], [-3.19, 9.79, 38.84], [-0.9, 8.17, 38.85], [-7.81, 5.71, 37.46], [-5.5, 4.08, 37.46], [-0.88, 8.16, 36.06], [-3.19, 9.79, 36.06], [-5.51, 4.09, 34.67], [-7.82, 5.72, 34.65], [-3.21, 9.8, 33.35], [-0.9, 8.17, 33.29], [-7.81, 5.71, 31.85], [-5.5, 4.09, 31.89], [-0.85, 8.12, 30.69], [-3.26, 9.81, 30.5], [-3.53, 12.3, 29.03], [-3.18, 2.44, 42.83], [-5.49, 11.41, 41.59], [1.45, 6.51, 41.53], [-0.87, 0.81, 40.28], [-3.19, 2.45, 40.19], [1.42, 6.53, 38.84], [-5.52, 11.43, 38.85], [-3.19, 2.45, 37.46], [-0.88, 0.82, 37.46], [-5.5, 11.42, 36.06], [1.42, 6.53, 36.06], [-0.9, 0.83, 34.66], [-3.2, 2.46, 34.67], [1.42, 6.54, 33.35], [-5.51, 11.43, 33.29], [-3.19, 2.46, 31.91], [-0.88, 0.85, 31.87], [-5.51, 11.43, 30.69], [1.44, 6.56, 30.47], [-3.28, 2.6, 29.13], [-5.49, 8.96, 42.83], [-3.18, 4.89, 41.59], [-5.47, 6.51, 41.53], [-3.18, 7.33, 40.28], [-5.5, 8.97, 40.19], [-5.5, 6.53, 38.84], [-3.21, 4.91, 38.85], [-5.5, 8.98, 37.46], [-3.19, 7.34, 37.46], [-3.19, 4.9, 36.06], [-5.5, 6.53, 36.06], [-3.21, 7.35, 34.66], [-5.51, 8.98, 34.66], [-5.52, 6.53, 33.36], [-3.2, 4.91, 33.27], [-5.53, 8.97, 31.88], [-3.22, 7.34, 31.89], [-3.15, 4.9, 30.64], [-5.55, 6.53, 30.42], [-5.78, 9.23, 29.01], [-0.87, 5.7, 42.83], [-7.79, 8.15, 41.59], [-0.86, 3.25, 41.53], [1.44, 4.07, 40.28], [-0.88, 5.71, 40.19], [-0.89, 3.26, 38.84], [-7.82, 8.17, 38.85], [-0.88, 5.71, 37.46], [1.42, 4.08, 37.46], [-7.81, 8.16, 36.06], [-0.88, 3.26, 36.06], [1.41, 4.09, 34.66], [-0.89, 5.72, 34.65], [-0.9, 3.28, 33.35], [-7.82, 8.17, 33.27], [-0.87, 5.71, 31.84], [1.4, 4.08, 31.88], [-7.77, 8.13, 30.63], [-0.92, 3.3, 30.46], [-1.03, 5.86, 28.98]], "largest_force_eV_per_A": 0.014}, "notes_on_the_results": {"warnings": ["Spin–orbit coupling may close or invert InSb's gap, so its edges may be out by a few tenths of an eV.", "The Fermi level has reached r²SCAN's own conduction band, whose carriers hold it back, so the barriers are less sure. The edges are read just behind the relaxed atoms.", "A negative barrier's size isn't reliable, since the edges were corrected after the charge had settled, and the k-mesh misses the band's extremum. It means that there is little or no barrier, and that the other is about the gap.", "The joined cell has rearranged, moving an atom of Sb in InSb by 3.5 Å, and another search could end elsewhere.", "The crystals have begun to react or mix, and the values include that. These atoms have lost at least half of their shortest bonds to their own crystal, and are bonded to the other: 2 Sb of InSb (from In to Pd) and 1 In of InSb (from Sb to Pd).", "Alone, the slab of ScPd₃ has rearranged, moving an atom of Pd by 2.9 Å. Its bare levels are that slab's, and the work is measured against it.", "The joined cell is the search's own, and wasn't started again from the lower bare film, so it may not be the lowest. A lower one would have a higher work, and could have another line-up and dipole.", "The comparison with measurements had each search's own bare slabs and joined cell, so it doesn't test a work that is found this way.", "The comparison with measurements had no search of the whole zone, and took every spin–orbit shift from r²SCAN, so it doesn't test how the edges of InSb are found here."]}, "run_times": ["structure search with the learned potential PET-MAD and D3 (140 atoms): 339 s on 16 vCPUs (AMD EPYC).", "r²SCAN+rVV10 potentials and edges of a bulk crystal in our DFT code (2 atoms): 5 s on 16 vCPUs (AMD EPYC).", "HSE06 band edges of a bulk crystal in our DFT code (2 atoms): 6 s on 16 vCPUs (AMD EPYC).", "r²SCAN+rVV10 relaxation of a slab in our DFT code, 7 runs (60 to 140 atoms): 44 to 563 s each on 16 vCPUs (AMD EPYC).", "r²SCAN+rVV10 single point of a slab in our DFT code, 3 runs (140 atoms): 278 to 367 s each on 60 vCPUs (Intel Xeon).", "r²SCAN+rVV10 single point of a slab in our DFT code, 4 runs (60 to 80 atoms): 66 to 134 s each on 16 vCPUs (AMD EPYC).", "r²SCAN+rVV10 relaxation of the film that starts from the table's slab in our DFT code (80 atoms): 112 s on 16 vCPUs (Intel Xeon).", "r²SCAN+rVV10 single point of the film that starts from the table's slab in our DFT code (80 atoms): 163 s on 16 vCPUs (Intel Xeon).", "HSE06 band edges of InSb, at listed points and over the zone, in our DFT code (2 atoms): 8 s on 16 vCPUs (AMD EPYC).", "HSE06 band edges of InSb over the zone, without and with spin–orbit coupling, each started from r²SCAN, in our DFT code (2 atoms): 74 s on 16 vCPUs (Intel Xeon)."]}